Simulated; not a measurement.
{"property": "cleavage with guests", "host": "NiAl", "host_structure": "B2", "plane": "(1 1 0)", "guest": "Ti on Al sites", "coverage": "2.16 per nm², which is 1 in 4 of the plane's own cells", "series": ["The cleavage of B2 NiAl on (1 1 0), with guests on Al sites, 1 in 4 cells", "The cleavage of B2 NiAl on (1 1 0), with Ti on Al sites"], "definition": "The guests lie in an ordered sheet at the cut. The work of separation is the energy to part the crystal at a cut, per unit area, and so is the sum of the two new faces' energies. The rigid one moves the two sides apart with no atom relaxed, and the traction is its slope with the opening. The relaxed work's change for each guest is the guest's energy on the new face less that in the crystal, which is the segregation energy in Rice and Wang's theory of embrittlement. A negative one weakens the crystal. The number of guests is fixed, as in a fast fracture, and every cell is neutral. The relaxed work takes them from their lowest form in the crystal to their lowest on a face, and the rigid one parts the crystal as it has relaxed around them. The rigid values are those of one cut. The cut one layer further along, or one that leaves the guests on the other half, can be weaker. Other defects of the same atoms in the crystal, such as an interstitial guest beside a vacancy, weren't searched, and may be lower. The z axis is the plane's normal, so a slab's upper face is (1 1 0).", "method": "r²SCAN in VASP 6.6.1 (a patched build), on 56 sites that are 14.2 Å thick, in a cell of 7.01 × 7.01 Å at 71°, with about 12.5 Å of vacuum once they're apart. The learned potential PET-MAD ranked the plane's cuts, of which r²SCAN's lowest was taken, and searched the clean faces for a reconstruction in this cell. It then relaxed the guest from the faces' outermost Al sites, and from each sort of Al site in the crystal, in 22 relaxations. r²SCAN relaxed the lowest forms, and every value and structure here is DFT's. In the crystal the plane's lattice and the cell's lean were held, and its height relaxed on the coarser mesh, so the traction at no opening isn't quite zero. Moments were tried with the guest in the crystal and on a face. In the guest's relaxations, the host's own atoms were given moments only on a face whose clean form has some. Proposed forms in which a layer peels off were left out, since in a metastable crystal they begin another phase. So were clean faces on which the search's heat or hard shakes had put an atom on another element's site, or sunk one metal below another, which takes diffusion. The slab's middle, with 8 of its atoms, was held as in the crystal. The rest was relaxed on 15 k-points, and the energy is on 36 k-points, with Methfessel–Paxton smearing of 0.2 eV and, where its faces differ, a dipole correction. A relaxation had that only if the slab has a gap and its two vacuum levels differ by over 1 eV. The closed cell has the same points in the plane, and its cut was opened by lengthening its third vector, with fewer points along that as it opens, which can move the curve's tail by up to 3% of the work. All values are from plane waves to 600 eV and the PAW datasets Ni_sv_GW, Al and Ti_sv_GW. Stresses were corrected for the basis's Pulay stress. Moments, parallel on each face, were tried on any d elements among the atoms that lose bonds. A magnetic state is given if it's over 4 meV lower, so where moments are just setting in, a traction can be too high by a few per cent of the peak. PBEsol, RPBE and r²SCAN+rVV10 repeated the key energies, and the traction at r²SCAN's peak, as single points on its structures, strained to their own lattices, but for r²SCAN+rVV10, which is on r²SCAN's. The other functionals had the starting moments of r²SCAN's magnetic states, and tried no others. Bader's charges are from critic2. Neighbours are listed out to 3.02 Å, or to 1.22 times the nearest one's distance if that is more, and gaps are those on the k-mesh. There is no spin–orbit coupling, zero-point motion or temperature.", "known_errors": "Values of this sort haven't been checked against measurements. In a few tests, a finer k-mesh, a thicker slab or single points in a second code, our DFT code, moved a guest's change in the relaxed work by about 0.01 eV, or under 1% of its cell's work. A harder search of 9 random cases moved none by over 0.01 eV. Those forms are included, but a face, or a guest on a site, may have a lower one too. The changes in the rigid work and the traction depend far more on the guest's form, and on how it lies to the cut: with N in AlN, two equally low forms give the first as 0.0 and −1.0 eV. ", "change_in_the_relaxed_work_eV_per_guest": {"r2SCAN": 0.02, "PBEsol": 0.08, "RPBE": 0.05, "r2SCAN+rVV10": 0.05}, "agreement_on_that_change": "A method is within 0.03 eV of zero, so the sign is unsure. The methods span 0.06 eV, or 120% of their mean size.", "change_in_the_relaxed_work_percent": {"r2SCAN": 0.2, "PBEsol": 0.8, "RPBE": 0.6, "r2SCAN+rVV10": 0.4}, "change_in_the_rigid_work_eV_per_guest": {"r2SCAN": 0.09, "PBEsol": 0.14, "RPBE": 0.11, "r2SCAN+rVV10": 0.12}, "change_in_the_peak_traction_percent": {"r2SCAN": -0.8, "PBEsol": 0.2, "RPBE": 0.5, "r2SCAN+rVV10": -0.2}, "agreement_on_the_traction's_change": "Every method is within 1.5 percentage points of zero.", "relaxed_work_of_separation_J_per_m2": {"with_guests": {"r2SCAN": 3.56, "PBEsol": 3.65, "RPBE": 2.9, "r2SCAN+rVV10": 4.05}, "clean": {"r2SCAN": 3.55, "PBEsol": 3.62, "RPBE": 2.88, "r2SCAN+rVV10": 4.03}}, "peak_traction_GPa": {"with_guests": {"r2SCAN": 27.8, "PBEsol": 27.1, "RPBE": 23.0, "r2SCAN+rVV10": 29.0}, "clean": {"r2SCAN": 28.0, "PBEsol": 27.0, "RPBE": 22.9, "r2SCAN+rVV10": 29.0}}, "cut": {"bonds_broken_in_the_cell": "16 Ni–Al of 2.48 Å, 8 Ni–Ni of 2.86 Å, 8 Al–Al of 2.86 Å", "outermost_atoms": "4 Ni + 4 Al on both faces", "gap_between_its_atomic_planes_ang": 2.02}, "perfect_crystal_r2SCAN": {"space_group": "Pm-3m (221)", "conventional_cell_to_which_the_indices_refer": {"a_ang": 2.86}, "atoms": [{"element": "Ni", "neighbours_ang": "8 Al at 2.477, 6 Ni at 2.860", "bader_charge_e": -1.86}, {"element": "Al", "neighbours_ang": "8 Ni at 2.477, 6 Al at 2.860", "bader_charge_e": 1.86}]}, "guest_in_the_crystal_r2SCAN": {"distance_from_the_cut's_middle_ang": 1.02, "neighbours_ang": "4 Ni at 2.474, 4 Ni at 2.489, 2 Al at 2.871, 4 Al at 2.885", "bader_charge_e": 1.38, "expansion_along_the_normal_ang": 0.04, "starts_on_the_coarser_mesh": [{"start": "one of the search's", "ended": "as the one given"}], "structure": {"cell_ang": [[5.721, -4.045, 0.0], [5.721, 4.045, 0.0], [0.0, -2.023, 14.196]], "atoms_ang": ["Ni 0.004 2.023 1.027", "Al -1.430 0.014 1.028", "Ni 0.003 4.044 3.056", "Al -1.430 2.021 3.047", "Ni -0.002 6.067 5.067", "Al -1.430 4.042 5.074", "Ni -0.002 8.093 7.094", "Al -1.430 6.071 7.094", "Ni 0.003 10.117 9.118", "Al -1.430 8.092 9.121", "Ni 0.001 12.134 11.146", "Al -1.430 10.099 11.140", "Ni 0.000 14.154 13.182", "Ni 2.860 2.024 1.022", "Al 1.432 0.001 1.018", "Ni 2.857 4.042 3.050", "Al 1.423 2.021 3.054", "Ni 2.862 6.065 5.075", "Al 1.430 4.044 5.076", "Ni 2.862 8.092 7.102", "Al 1.430 6.069 7.092", "Ni 2.857 10.115 9.112", "Al 1.423 8.092 9.115", "Ni 2.857 12.135 11.141", "Al 1.432 10.113 11.150", "Ni 2.860 14.163 13.183", "Al 1.441 12.136 13.182", "Ni 5.721 2.024 1.022", "Al 4.291 -0.014 1.030", "Ni 5.724 4.042 3.050", "Al 4.291 2.021 3.044", "Ni 5.719 6.065 5.075", "Al 4.291 4.046 5.070", "Ni 5.719 8.092 7.102", "Al 4.291 6.067 7.098", "Ni 5.724 10.115 9.112", "Al 4.291 8.092 9.125", "Ni 5.725 12.135 11.141", "Al 4.291 10.127 11.139", "Ni 5.721 14.163 13.183", "Al 4.291 12.136 13.182", "Ni 8.578 2.023 1.027", "Al 7.150 0.001 1.018", "Ni 8.578 4.044 3.056", "Al 7.158 2.021 3.054", "Ni 8.583 6.067 5.067", "Al 7.151 4.044 5.076", "Ni 8.583 8.093 7.094", "Al 7.151 6.069 7.092", "Ni 8.578 10.117 9.118", "Al 7.158 8.092 9.115", "Ni 8.581 12.134 11.146", "Al 7.150 10.113 11.150", "Ni 8.581 14.154 13.182", "Al 7.140 12.136 13.182", "Ti -1.430 12.136 13.182"]}}, "guest_on_a_face_r2SCAN": {"face": "upper", "height_over_the_host's_outermost_atom_ang": 0.04, "neighbours_ang": "4 Ni at 2.494, 2 Ni at 2.534, 2 Al at 2.881, 2 Al at 2.975", "bader_charge_e": 1.32, "work_function_eV": {"upper_face": 4.61, "lower_face": 4.85}, "starts_on_the_coarser_mesh": [{"start": "one of the search's", "ended": "as the one given"}], "structure": {"cell_ang": [[5.721, -4.045, 0.0], [5.721, 4.045, 0.0], [0.0, 0.0, 24.6]], "atoms_ang": ["Ni 0.000 2.021 6.357", "Al -1.431 0.000 6.174", "Ni 0.001 4.045 8.299", "Al -1.431 2.023 8.260", "Ni -0.001 6.072 10.274", "Al -1.431 4.045 10.301", "Ni 0.000 8.091 12.318", "Al -1.431 6.068 12.318", "Ni -0.004 10.107 14.355", "Al -1.431 8.091 14.347", "Ni -0.035 12.136 16.428", "Al -1.431 10.089 16.385", "Ni 0.020 14.148 18.286", "Ni 2.859 2.025 6.357", "Al 1.431 0.000 6.173", "Ni 2.859 4.045 8.295", "Al 1.430 2.023 8.261", "Ni 2.861 6.064 10.274", "Al 1.428 4.045 10.302", "Ni 2.860 8.091 12.318", "Al 1.430 6.068 12.318", "Ni 2.864 10.119 14.355", "Al 1.440 8.091 14.337", "Ni 2.819 12.136 16.335", "Al 1.430 10.113 16.359", "Ni 2.840 14.168 18.286", "Al 1.450 12.136 18.501", "Ni 5.721 2.025 6.357", "Al 4.290 0.000 6.178", "Ni 5.722 4.045 8.295", "Al 4.290 2.022 8.260", "Ni 5.720 6.064 10.274", "Al 4.290 4.045 10.301", "Ni 5.721 8.091 12.318", "Al 4.290 6.068 12.318", "Ni 5.717 10.119 14.355", "Al 4.290 8.091 14.360", "Ni 5.762 12.136 16.335", "Al 4.290 10.138 16.385", "Ni 5.741 14.168 18.286", "Al 4.290 12.136 18.450", "Ni 8.580 2.021 6.357", "Al 7.149 0.000 6.173", "Ni 8.579 4.045 8.299", "Al 7.151 2.023 8.261", "Ni 8.582 6.072 10.274", "Al 7.152 4.045 10.302", "Ni 8.581 8.091 12.318", "Al 7.151 6.068 12.318", "Ni 8.585 10.107 14.355", "Al 7.141 8.091 14.337", "Ni 8.615 12.136 16.428", "Al 7.151 10.113 16.359", "Ni 8.561 14.148 18.286", "Al 7.131 12.136 18.501", "Ti -1.431 12.136 18.543"]}}, "clean_slab_r2SCAN": {"work_function_eV": 4.87, "largest_move_from_the_crystal's_sites_ang": 0.11}, "rigid_opening_with_guests_r2SCAN": {"columns": ["opening_ang", "energy_J_per_m2", "traction_GPa"], "rows": ["0 | 0.0 | -0.15", "0.25 | 0.311 | 21.6", "0.45 | 0.812 | 27.3", "0.54 | 1.062 | 27.8", "0.65 | 1.366 | 27.2", "0.9 | 2.011 | 23.8", "1.4 | 2.939 | 13.7", "2.2 | 3.519 | 4.03", "apart | 3.775 | –"]}, "rigid_opening_clean_r2SCAN": {"columns": ["opening_ang", "energy_J_per_m2", "traction_GPa"], "rows": ["0 | 0.0 | 0.17", "0.25 | 0.322 | 21.9", "0.45 | 0.831 | 27.7", "0.52 | 1.025 | 28.0", "0.65 | 1.386 | 27.3", "0.9 | 2.027 | 23.4", "1.4 | 2.935 | 13.7", "2.2 | 3.5 | 3.41", "apart | 3.744 | –"]}, "run_times": ["r²SCAN relaxation of the crystal, in VASP (2 atoms): 230 s on 16 vCPUs (AMD EPYC).", "a search of cuts and their faces on the learned potential PET-MAD (14 atoms): 77 s on 16 vCPUs (AMD EPYC).", "r²SCAN relaxation of a slab, in VASP (14 atoms): 1,736 s on 16 vCPUs (AMD EPYC).", "r²SCAN trial of moments, in VASP (14 atoms): 523 s on 16 vCPUs (AMD EPYC).", "r²SCAN relaxation of a slab, from a shake, in VASP (14 atoms): 1,610 s on 16 vCPUs (AMD EPYC).", "a search of faces in a wider cell on the learned potential PET-MAD (56 atoms): 253 s on 16 vCPUs (Intel Xeon).", "r²SCAN relaxation of a slab, in VASP, 3 runs (56 atoms): 1,291 to 3,708 s each on 32 vCPUs (AMD EPYC, Intel Xeon).", "r²SCAN trial of moments, in VASP, 3 runs (56 atoms): 2,801 to 5,514 s each on 32 vCPUs (AMD EPYC, Intel Xeon).", "r²SCAN relaxation of a slab, from a shake, in VASP (56 atoms): 6,139 s on 32 vCPUs (AMD EPYC).", "a search of a guest's sites on the learned potential PET-MAD (56 atoms): 70 s on 16 vCPUs (AMD EPYC).", "r²SCAN single point of the closed cell, in VASP, 3 runs (56 atoms): 1,421 to 4,897 s each on 32 vCPUs (AMD EPYC).", "r²SCAN single point of a slab, in VASP, 4 runs (56 atoms): 3,327 to 13,832 s each on 32 vCPUs (AMD EPYC).", "r²SCAN single point of a partly opened cut, in VASP, 14 runs (56 atoms): 2,170 to 10,158 s each on 32 vCPUs (AMD EPYC, Intel Xeon).", "PBEsol relaxation of the crystal, in VASP (2 atoms): 21 s on 16 vCPUs (AMD EPYC).", "PBEsol single point of the closed cell, in VASP, 2 runs (56 atoms): 1,940 to 3,093 s each on 32 vCPUs (AMD EPYC, Intel Xeon).", "PBEsol single point of a slab, in VASP, 4 runs (56 atoms): 1,531 to 2,679 s each on 32 vCPUs (AMD EPYC).", "PBEsol single point of a partly opened cut, in VASP, 2 runs (56 atoms): 1,828 to 1,914 s each on 32 vCPUs (AMD EPYC).", "RPBE relaxation of the crystal, in VASP (2 atoms): 35 s on 16 vCPUs (AMD EPYC).", "RPBE single point of the closed cell, in VASP, 2 runs (56 atoms): 1,835 to 2,987 s each on 32 vCPUs (AMD EPYC).", "RPBE single point of a slab, in VASP, 4 runs (56 atoms): 2,106 to 4,394 s each on 32 vCPUs (AMD EPYC, Intel Xeon).", "RPBE single point of a partly opened cut, in VASP, 2 runs (56 atoms): 1,992 to 2,249 s each on 32 vCPUs (AMD EPYC).", "r²SCAN+rVV10 single point of the closed cell, in VASP, 2 runs (56 atoms): 1,613 to 3,150 s each on 32 vCPUs (AMD EPYC).", "r²SCAN+rVV10 single point of a slab, in VASP, 4 runs (56 atoms): 2,456 to 5,921 s each on 32 vCPUs (AMD EPYC, Intel Xeon).", "r²SCAN+rVV10 single point of a partly opened cut, in VASP, 2 runs (56 atoms): 2,231 to 3,722 s each on 32 vCPUs (AMD EPYC, Intel Xeon).", "r²SCAN relaxation of the crystal with its guest, in VASP (56 atoms): 2,994 s on 32 vCPUs (AMD EPYC)."]}